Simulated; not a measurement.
{"capacitor": "A film of tetragonal (P4mm) BaTiO₃ (001), 17 cation planes thick, ending in BaO, at the polar bulk's lattice, between VN(001) electrodes", "method": "Plane-wave PAW r²SCAN+rVV10 and HSE06 in VASP, in a shorted, periodic stack, from interfaces that the learned potential PET-MAD proposed.", "no_result": "The electrons didn't reach self-consistency. ", "run_times": ["search for an interface's structure with the learned potential PET-MAD, 2 runs (37 atoms): 26 to 88 s each on 8 vCPUs (AMD EPYC).", "first relaxation of a capacitor with the learned potential PET-MAD (62 atoms): 11 s on 8 vCPUs (AMD EPYC).", "PBEsol single points of a capacitor, and of a crystal that repeats its film's middle, in Quantum ESPRESSO (62 atoms): 806 s on 32 vCPUs (AMD EPYC)."]}